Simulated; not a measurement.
{"series": "Selective deposition: each precursor on a layer of Et₂S₂ [diethyl disulfide] on bare Ru(0001)", "what_changes": "the precursor", "about": "These values are gathered from the members' own records, and the series may have further members that aren't given here. A pair of members is compared in the methods that have both. The methods disagree on it if two put it in opposite orders, each by more than any stated margin, and it's otherwise too close to tell if one is within that margin. Signs are counted likewise. A percentage is null where the mean size is within the margin. Agreement between methods doesn't show that they're right.", "quantities": [{"quantity": "the whole precursor's adsorption energy on the full layer, in eV", "methods_and_checks": ["Plane-wave PAW DFT on slabs in the DFT code. Learned potentials proposed the structures, r²SCAN+rVV10 converged them, and any other method is a single point on those. Energies have no zero-point terms. Each member has the fastest of its searched reactions, by transition-state theory at 250 °C and 10 Pa, so the sort can change along the series. A product can fall back until its by-product leaves, or until a further step uses it up, which is assumed to take a second. An H atom that splits off an arriving molecule on a metal is assumed not to return. The layer is one packing in a small periodic cell, on an ideal slab, and a missing molecule repeats in every cell. A real layer has a range of gaps, and boundaries and dirt, and can spread aside to make room. A co-reactant can also change it, as by hydrolysing a silane's remaining ligands. So these numbers don't say whether a real film grows. No barrier in a layer has been checked against a measurement. Forty cases on layers were searched again, from another seed and with twice the effort. In r²SCAN+rVV10, 76 bound states moved by 0.06 eV on average (5% of the binding), and three were lower by 0.2 to 0.9 eV. 126 reactions' tops moved by 0.15 eV (13% of their mean distance from the gas's level): 12 were lower by 0.2 to 1.3 eV, and 14 higher by 0.2 to 1.0. So the fastest rate at 250 °C moved over a hundredfold on 17 of 75 faces. Both searches share their potentials and their rules for sites, and can miss the same path. These are calculated steps on ideal slabs, and no forecast of whether or where a film grows, even where the methods agree. A rule that we built on such steps called 22 of 50 published cases of selective deposition rightly (44%), where always saying “no selectivity” gets 25."], "members": [{"member": "Hf(NMe₂)₄ [tetrakis(dimethylamido)hafnium]", "r²SCAN+rVV10": -0.69, "rev-vdW-DF2": -0.59, "optB88-vdW": -0.88}, {"member": "HfCl₄ [hafnium tetrachloride]", "note": "It binds more strongly beyond a barrier to its entry.", "r²SCAN+rVV10": -0.83, "rev-vdW-DF2": -0.43, "optB88-vdW": -0.64}, {"member": "Ru(EtCp)₂ [bis(ethylcyclopentadienyl)ruthenium]", "r²SCAN+rVV10": -0.61, "rev-vdW-DF2": -0.49, "optB88-vdW": -0.73}, {"member": "Ru(tmm)(CO)₃ [tricarbonyl(trimethylenemethane)ruthenium]", "r²SCAN+rVV10": -0.42, "rev-vdW-DF2": -0.35, "optB88-vdW": -0.51}], "agreement": {"margin": 0.1, "all methods": {"on_each_member's_sign": {"agree": 4, "disagree": 0}, "on_each_pair's_order": {"agree": 2, "disagree": 1, "too_close_to_tell": 3}}, "rev-vdW-DF2 against r²SCAN+rVV10": {"on_each_member's_sign": {"agree": 4, "disagree": 0}, "on_each_pair's_order": {"agree": 2, "disagree": 1, "too_close_to_tell": 3}, "mean_difference": 0.172, "mean_absolute_difference_as_percent_of_the_mean_size": 27.1, "mean_absolute_difference_in_changes_between_members_as_percent_of_their_mean_size": 77.1}, "optB88-vdW against r²SCAN+rVV10": {"on_each_member's_sign": {"agree": 4, "disagree": 0}, "on_each_pair's_order": {"agree": 3, "disagree": 1, "too_close_to_tell": 2}, "mean_difference": -0.0525, "mean_absolute_difference_as_percent_of_the_mean_size": 23.1, "mean_absolute_difference_in_changes_between_members_as_percent_of_their_mean_size": 89.3}}}, {"quantity": "the energy of the fastest reaction's top on the full layer, from the reactants, in eV", "methods_and_checks": ["Plane-wave PAW DFT on slabs in the DFT code. Learned potentials proposed the structures, r²SCAN+rVV10 converged them, and any other method is a single point on those. Energies have no zero-point terms. Each member has the fastest of its searched reactions, by transition-state theory at 250 °C and 10 Pa, so the sort can change along the series. A product can fall back until its by-product leaves, or until a further step uses it up, which is assumed to take a second. An H atom that splits off an arriving molecule on a metal is assumed not to return. The layer is one packing in a small periodic cell, on an ideal slab, and a missing molecule repeats in every cell. A real layer has a range of gaps, and boundaries and dirt, and can spread aside to make room. A co-reactant can also change it, as by hydrolysing a silane's remaining ligands. So these numbers don't say whether a real film grows. No barrier in a layer has been checked against a measurement. Forty cases on layers were searched again, from another seed and with twice the effort. In r²SCAN+rVV10, 76 bound states moved by 0.06 eV on average (5% of the binding), and three were lower by 0.2 to 0.9 eV. 126 reactions' tops moved by 0.15 eV (13% of their mean distance from the gas's level): 12 were lower by 0.2 to 1.3 eV, and 14 higher by 0.2 to 1.0. So the fastest rate at 250 °C moved over a hundredfold on 17 of 75 faces. Both searches share their potentials and their rules for sites, and can miss the same path. These are calculated steps on ideal slabs, and no forecast of whether or where a film grows, even where the methods agree. A rule that we built on such steps called 22 of 50 published cases of selective deposition rightly (44%), where always saying “no selectivity” gets 25."], "members": [{"member": "Hf(NMe₂)₄ [tetrakis(dimethylamido)hafnium]", "note": "Hf(NMe₂)₄ → C₈H₂₃HfN₄* + H*, by C–H scission. Somewhere on its path inhibitors have moved across the face, with no barrier calculated for that.", "r²SCAN+rVV10": 0.52, "rev-vdW-DF2": 0.69, "optB88-vdW": 0.36}, {"member": "HfCl₄ [hafnium tetrachloride]", "note": "HfCl₄ → HfCl₃* + Cl*. Somewhere on its path inhibitors have moved across the face, with no barrier calculated for that.", "r²SCAN+rVV10": 0.12, "rev-vdW-DF2": 0.26, "optB88-vdW": 0.02}, {"member": "Ru(EtCp)₂ [bis(ethylcyclopentadienyl)ruthenium]", "note": "Ru(EtCp)₂ → C₁₄H₁₇Ru* + H*, by C–H scission. Somewhere on its path inhibitors have moved across the face, with no barrier calculated for that.", "r²SCAN+rVV10": 0.4, "rev-vdW-DF2": 0.5, "optB88-vdW": 0.24}, {"member": "Ru(tmm)(CO)₃ [tricarbonyl(trimethylenemethane)ruthenium]", "note": "Ru(tmm)(CO)₃ → C₇H₅O₃Ru* + H*, by C–H scission. Somewhere on its path inhibitors have moved across the face, with no barrier calculated for that.", "r²SCAN+rVV10": 0.68, "rev-vdW-DF2": 0.78, "optB88-vdW": 0.55}], "agreement": {"margin": 0.1, "all methods": {"on_each_member's_sign": {"agree": 3, "disagree": 0, "too_close_to_tell": 1}, "on_each_pair's_order": {"agree": 5, "disagree": 0, "too_close_to_tell": 1}}, "rev-vdW-DF2 against r²SCAN+rVV10": {"on_each_member's_sign": {"agree": 4, "disagree": 0}, "on_each_pair's_order": {"agree": 5, "disagree": 0, "too_close_to_tell": 1}, "mean_difference": 0.127, "mean_absolute_difference_as_percent_of_the_mean_size": 29.7, "mean_absolute_difference_in_changes_between_members_as_percent_of_their_mean_size": 13.9}, "optB88-vdW against r²SCAN+rVV10": {"on_each_member's_sign": {"agree": 3, "disagree": 0, "too_close_to_tell": 1}, "on_each_pair's_order": {"agree": 6, "disagree": 0}, "mean_difference": -0.138, "mean_absolute_difference_as_percent_of_the_mean_size": 32.0, "mean_absolute_difference_in_changes_between_members_as_percent_of_their_mean_size": 11.7}}}, {"quantity": "the whole precursor's adsorption energy on the layer with one molecule missing, in eV", "methods_and_checks": ["Plane-wave PAW DFT on slabs in the DFT code. Learned potentials proposed the structures, r²SCAN+rVV10 converged them, and any other method is a single point on those. Energies have no zero-point terms. Each member has the fastest of its searched reactions, by transition-state theory at 250 °C and 10 Pa, so the sort can change along the series. A product can fall back until its by-product leaves, or until a further step uses it up, which is assumed to take a second. An H atom that splits off an arriving molecule on a metal is assumed not to return. The layer is one packing in a small periodic cell, on an ideal slab, and a missing molecule repeats in every cell. A real layer has a range of gaps, and boundaries and dirt, and can spread aside to make room. A co-reactant can also change it, as by hydrolysing a silane's remaining ligands. So these numbers don't say whether a real film grows. No barrier in a layer has been checked against a measurement. Forty cases on layers were searched again, from another seed and with twice the effort. In r²SCAN+rVV10, 76 bound states moved by 0.06 eV on average (5% of the binding), and three were lower by 0.2 to 0.9 eV. 126 reactions' tops moved by 0.15 eV (13% of their mean distance from the gas's level): 12 were lower by 0.2 to 1.3 eV, and 14 higher by 0.2 to 1.0. So the fastest rate at 250 °C moved over a hundredfold on 17 of 75 faces. Both searches share their potentials and their rules for sites, and can miss the same path. These are calculated steps on ideal slabs, and no forecast of whether or where a film grows, even where the methods agree. A rule that we built on such steps called 22 of 50 published cases of selective deposition rightly (44%), where always saying “no selectivity” gets 25."], "members": [{"member": "Hf(NMe₂)₄ [tetrakis(dimethylamido)hafnium]", "r²SCAN+rVV10": -1.42, "rev-vdW-DF2": -0.86, "optB88-vdW": -1.15}, {"member": "HfCl₄ [hafnium tetrachloride]", "r²SCAN+rVV10": -3.12, "rev-vdW-DF2": -2.64, "optB88-vdW": -2.71}, {"member": "Ru(EtCp)₂ [bis(ethylcyclopentadienyl)ruthenium]", "r²SCAN+rVV10": -1.31, "rev-vdW-DF2": -0.97, "optB88-vdW": -1.26}, {"member": "Ru(tmm)(CO)₃ [tricarbonyl(trimethylenemethane)ruthenium]", "r²SCAN+rVV10": -1.55, "rev-vdW-DF2": -1.27, "optB88-vdW": -1.41}], "agreement": {"margin": 0.1, "all methods": {"on_each_member's_sign": {"agree": 4, "disagree": 0}, "on_each_pair's_order": {"agree": 5, "disagree": 1}}, "rev-vdW-DF2 against r²SCAN+rVV10": {"on_each_member's_sign": {"agree": 4, "disagree": 0}, "on_each_pair's_order": {"agree": 5, "disagree": 1}, "mean_difference": 0.415, "mean_absolute_difference_as_percent_of_the_mean_size": 22.4, "mean_absolute_difference_in_changes_between_members_as_percent_of_their_mean_size": 17.6}, "optB88-vdW against r²SCAN+rVV10": {"on_each_member's_sign": {"agree": 4, "disagree": 0}, "on_each_pair's_order": {"agree": 5, "disagree": 1}, "mean_difference": 0.218, "mean_absolute_difference_as_percent_of_the_mean_size": 11.8, "mean_absolute_difference_in_changes_between_members_as_percent_of_their_mean_size": 21.8}}}, {"quantity": "the energy of the fastest reaction's top on the layer with one molecule missing, from the reactants, in eV", "methods_and_checks": ["Plane-wave PAW DFT on slabs in the DFT code. Learned potentials proposed the structures, r²SCAN+rVV10 converged them, and any other method is a single point on those. Energies have no zero-point terms. Each member has the fastest of its searched reactions, by transition-state theory at 250 °C and 10 Pa, so the sort can change along the series. A product can fall back until its by-product leaves, or until a further step uses it up, which is assumed to take a second. An H atom that splits off an arriving molecule on a metal is assumed not to return. The layer is one packing in a small periodic cell, on an ideal slab, and a missing molecule repeats in every cell. A real layer has a range of gaps, and boundaries and dirt, and can spread aside to make room. A co-reactant can also change it, as by hydrolysing a silane's remaining ligands. So these numbers don't say whether a real film grows. No barrier in a layer has been checked against a measurement. Forty cases on layers were searched again, from another seed and with twice the effort. In r²SCAN+rVV10, 76 bound states moved by 0.06 eV on average (5% of the binding), and three were lower by 0.2 to 0.9 eV. 126 reactions' tops moved by 0.15 eV (13% of their mean distance from the gas's level): 12 were lower by 0.2 to 1.3 eV, and 14 higher by 0.2 to 1.0. So the fastest rate at 250 °C moved over a hundredfold on 17 of 75 faces. Both searches share their potentials and their rules for sites, and can miss the same path. These are calculated steps on ideal slabs, and no forecast of whether or where a film grows, even where the methods agree. A rule that we built on such steps called 22 of 50 published cases of selective deposition rightly (44%), where always saying “no selectivity” gets 25."], "members": [{"member": "Hf(NMe₂)₄ [tetrakis(dimethylamido)hafnium]", "note": "Hf(NMe₂)₄ → C₈H₂₃HfN₄* + H*, by C–H scission.", "r²SCAN+rVV10": -0.68, "rev-vdW-DF2": -0.07, "optB88-vdW": -0.18}, {"member": "HfCl₄ [hafnium tetrachloride]", "note": "HfCl₄ → HfCl₃* + Cl*. Its top is a constrained structure, and no saddle. Somewhere on its path inhibitors have moved across the face, with no barrier calculated for that.", "r²SCAN+rVV10": -2.85, "rev-vdW-DF2": -2.39, "optB88-vdW": -2.46}, {"member": "Ru(EtCp)₂ [bis(ethylcyclopentadienyl)ruthenium]", "note": "Ru(EtCp)₂ → C₁₄H₁₇Ru* + H*, by C–H scission.", "r²SCAN+rVV10": -0.72, "rev-vdW-DF2": -0.43, "optB88-vdW": -0.63}, {"member": "Ru(tmm)(CO)₃ [tricarbonyl(trimethylenemethane)ruthenium]", "note": "Ru(tmm)(CO)₃ → Ru(tmm)(CO)₂* + CO*. Its top is a constrained structure, and no saddle. Somewhere on its path inhibitors have moved across the face, with no barrier calculated for that.", "r²SCAN+rVV10": -3.34, "rev-vdW-DF2": -2.8, "optB88-vdW": -2.71}], "agreement": {"margin": 0.1, "all methods": {"on_each_member's_sign": {"agree": 3, "disagree": 0, "too_close_to_tell": 1}, "on_each_pair's_order": {"agree": 5, "disagree": 0, "too_close_to_tell": 1}}, "rev-vdW-DF2 against r²SCAN+rVV10": {"on_each_member's_sign": {"agree": 3, "disagree": 0, "too_close_to_tell": 1}, "on_each_pair's_order": {"agree": 5, "disagree": 0, "too_close_to_tell": 1}, "mean_difference": 0.475, "mean_absolute_difference_as_percent_of_the_mean_size": 25.0, "mean_absolute_difference_in_changes_between_members_as_percent_of_their_mean_size": 10.3}, "optB88-vdW against r²SCAN+rVV10": {"on_each_member's_sign": {"agree": 4, "disagree": 0}, "on_each_pair's_order": {"agree": 5, "disagree": 0, "too_close_to_tell": 1}, "mean_difference": 0.402, "mean_absolute_difference_as_percent_of_the_mean_size": 21.2, "mean_absolute_difference_in_changes_between_members_as_percent_of_their_mean_size": 17.1}}}]}